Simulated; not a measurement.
{"series": "Sb clusters on monolayer 1T-HfS₂", "what_changes": "the number of atoms", "about": "These values are gathered from the members' own records, and the series may have further members that aren't given here. A pair of members is compared in the methods that have both. The methods disagree on it if two put it in opposite orders, each by more than any stated margin, and it's otherwise too close to tell if one is within that margin. Signs are counted likewise. A percentage is null where the mean size is within the margin. Agreement between methods doesn't show that they're right.", "quantities": [{"quantity": "heaped less flat, for the whole cluster (positive if flat is lower), in eV", "methods_and_checks": ["Slab DFT in our DFT code, on the lowest flat and heaped clusters that a search with learned potentials and DFT found. Each semilocal method relaxed those, and any hybrid's or VASP's values are single points. A positive binding is a gain. One that breaks or much stretches a bond of the slab counts as reacted, and is used only where no other was found, or where most clusters react. A cluster is heaped if an atom sits on top of others, or stands over 1.2 Å above one and clearly further from the slab, so an upright one counts. Any other is called flat, and can be tilted, puckered or even three-dimensional. Either may be a saddle. This method missed our own marks against measurements. In r²SCAN+rVV10, dimers' binding on metals had a median error of 47% (0.09 eV; always guessing the measured median gives 34%), too strong in 6 of 14, with the right sign in 10 of 11 changes over 0.1 eV. Lone atoms' binding, nearly all on metals, had a median error of 26% (0.53 eV; always guessing the measured median gives 15%), too strong in 21 of 26, with the right sign in 48 of 62 changes over 0.1 eV. Whether the flat cluster of six is the lower gave the observed wetting in 50 of 59 pairs, and wrongly said 'wets' in 9 and 'does not wet' in 0, while guessing that metals alone are wetted gets 50. No nitride, silica or passivated face was among these. The search can miss a form's lowest cluster, and the slab, its mesh or a sheet's cell can be too small. A search of twice the effort from another seed, on 25 random pairs whose surface mostly stays intact, ended over 0.1 eV lower for 8 of 129 structures and as much higher for 1 (by at most 1.2 eV, or 11% of that one's binding against free atoms). It found 6 forms that the first hadn't, and missed 3. With a denser mesh (and a metal one layer thicker) or a wider sheet, the binding per atom of 12 clusters of four against free atoms moved by at most 0.09 eV (2%). Heaped less flat moved by at most 0.11 eV (10% of its mean size), but for one case whose new search missed the lowest heap, by 2.0 eV."], "members": [{"member": "2 atoms", "note": "In PBEsol its lone adatom is another, from a wider search.", "r²SCAN+rVV10": 0.08, "PBEsol": 0.12, "rev-vdW-DF2": 0.1, "HSE06+D3(BJ)": 0.16}, {"member": "3 atoms", "note": "In PBEsol its lone adatom is another, from a wider search.", "r²SCAN+rVV10": 1.23, "PBEsol": 1.25, "rev-vdW-DF2": 1.2}, {"member": "4 atoms", "note": "Its flat form's atoms differ in height by 0.8 Å, so that form isn't a level layer. In PBEsol its lone adatom is another, from a wider search.", "r²SCAN+rVV10": -1.63, "rev-vdW-DF2": -1.54, "HSE06+D3(BJ)": -1.57}, {"member": "5 atoms", "note": "In PBEsol its lone adatom is another, from a wider search.", "r²SCAN+rVV10": -1.3, "PBEsol": -1.56, "rev-vdW-DF2": -1.32}, {"member": "6 atoms", "note": "Its flat form's atoms differ in height by 0.9 Å, so that form isn't a level layer. In PBEsol its lone adatom is another, from a wider search. Its own record lists doubts.", "r²SCAN+rVV10": -1.9, "PBEsol": -1.44, "rev-vdW-DF2": -1.4, "HSE06+D3(BJ)": -1.94}], "agreement": {"margin": 0.05, "all methods": {"on_each_member's_sign": {"agree": 5, "disagree": 0}, "on_each_pair's_order": {"agree": 8, "disagree": 2}}, "rev-vdW-DF2 against r²SCAN+rVV10": {"on_each_member's_sign": {"agree": 5, "disagree": 0}, "on_each_pair's_order": {"agree": 9, "disagree": 1}, "mean_difference": 0.112, "mean_absolute_difference_as_percent_of_the_mean_size": 10.7, "mean_absolute_difference_in_changes_between_members_as_percent_of_their_mean_size": 14.7}, "PBEsol against r²SCAN+rVV10": {"on_each_member's_sign": {"agree": 4, "disagree": 0}, "on_each_pair's_order": {"agree": 5, "disagree": 1}, "mean_difference": 0.065, "mean_absolute_difference_as_percent_of_the_mean_size": 17.3, "mean_absolute_difference_in_changes_between_members_as_percent_of_their_mean_size": 20.2}, "HSE06+D3(BJ) against r²SCAN+rVV10": {"on_each_member's_sign": {"agree": 3, "disagree": 0}, "on_each_pair's_order": {"agree": 3, "disagree": 0}, "mean_difference": 0.0333, "mean_absolute_difference_as_percent_of_the_mean_size": 5.0, "mean_absolute_difference_in_changes_between_members_as_percent_of_their_mean_size": 6.1}}}, {"quantity": "binding of the last atom, against a lone adatom, in eV", "methods_and_checks": ["Slab DFT in our DFT code, on the lowest flat and heaped clusters that a search with learned potentials and DFT found. Each semilocal method relaxed those, and any hybrid's or VASP's values are single points. A positive binding is a gain. One that breaks or much stretches a bond of the slab counts as reacted, and is used only where no other was found, or where most clusters react. A cluster is heaped if an atom sits on top of others, or stands over 1.2 Å above one and clearly further from the slab, so an upright one counts. Any other is called flat, and can be tilted, puckered or even three-dimensional. Either may be a saddle. This method missed our own marks against measurements. In r²SCAN+rVV10, dimers' binding on metals had a median error of 47% (0.09 eV; always guessing the measured median gives 34%), too strong in 6 of 14, with the right sign in 10 of 11 changes over 0.1 eV. Lone atoms' binding, nearly all on metals, had a median error of 26% (0.53 eV; always guessing the measured median gives 15%), too strong in 21 of 26, with the right sign in 48 of 62 changes over 0.1 eV. Whether the flat cluster of six is the lower gave the observed wetting in 50 of 59 pairs, and wrongly said 'wets' in 9 and 'does not wet' in 0, while guessing that metals alone are wetted gets 50. No nitride, silica or passivated face was among these. The search can miss a form's lowest cluster, and the slab, its mesh or a sheet's cell can be too small. A search of twice the effort from another seed, on 25 random pairs whose surface mostly stays intact, ended over 0.1 eV lower for 8 of 129 structures and as much higher for 1 (by at most 1.2 eV, or 11% of that one's binding against free atoms). It found 6 forms that the first hadn't, and missed 3. With a denser mesh (and a metal one layer thicker) or a wider sheet, the binding per atom of 12 clusters of four against free atoms moved by at most 0.09 eV (2%). Heaped less flat moved by at most 0.11 eV (10% of its mean size), but for one case whose new search missed the lowest heap, by 2.0 eV."], "members": [{"member": "2 atoms", "note": "In PBEsol its lone adatom is another, from a wider search.", "r²SCAN+rVV10": 2.2, "PBEsol": 1.75, "rev-vdW-DF2": 2.14, "HSE06+D3(BJ)": 1.97}, {"member": "3 atoms", "note": "In PBEsol its lone adatom is another, from a wider search.", "r²SCAN+rVV10": 2.52, "PBEsol": 2.54, "rev-vdW-DF2": 2.46}, {"member": "4 atoms", "note": "Its flat form's atoms differ in height by 0.8 Å, so that form isn't a level layer. In PBEsol its lone adatom is another, from a wider search.", "r²SCAN+rVV10": 2.94, "PBEsol": 2.4, "rev-vdW-DF2": 2.5}, {"member": "5 atoms", "note": "In PBEsol its lone adatom is another, from a wider search.", "r²SCAN+rVV10": 1.58, "PBEsol": 1.64, "rev-vdW-DF2": 1.65}, {"member": "6 atoms", "note": "Its flat form's atoms differ in height by 0.9 Å, so that form isn't a level layer. In PBEsol its lone adatom is another, from a wider search. Its own record lists doubts.", "r²SCAN+rVV10": 1.97, "PBEsol": 1.51, "rev-vdW-DF2": 1.65}], "agreement": {"margin": 0.05, "all methods": {"on_each_member's_sign": {"agree": 5, "disagree": 0}, "on_each_pair's_order": {"agree": 8, "disagree": 2}}, "PBEsol against r²SCAN+rVV10": {"on_each_member's_sign": {"agree": 5, "disagree": 0}, "on_each_pair's_order": {"agree": 8, "disagree": 2}, "mean_difference": -0.274, "mean_absolute_difference_as_percent_of_the_mean_size": 13.6, "mean_absolute_difference_in_changes_between_members_as_percent_of_their_mean_size": 51.4}, "rev-vdW-DF2 against r²SCAN+rVV10": {"on_each_member's_sign": {"agree": 5, "disagree": 0}, "on_each_pair's_order": {"agree": 8, "disagree": 0, "too_close_to_tell": 2}, "mean_difference": -0.162, "mean_absolute_difference_as_percent_of_the_mean_size": 8.5, "mean_absolute_difference_in_changes_between_members_as_percent_of_their_mean_size": 39.1}}}]}